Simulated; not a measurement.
{"formula": "Sr4Rh2TiO9", "space_group": "P321", "property": "elastic stiffness", "method": {"name": "r²SCAN, from the stresses under strains of about 1% with the atoms relaxed, at 0 K", "program": "dft", "known_error": "In our tests of r²SCAN on semiconductors and insulators without moments, the bulk modulus was typically 6% from the measured one (167 crystals), and the shear modulus 4%, mostly too high (57)."}, "notes": ["The constants are the independent ones, in Voigt's notation, with x along a and y in the plane of a and b.", "The first three moduli are a polycrystal's, as Hill's means of Reuss's and Voigt's bounds, and they give the sound speeds and the Debye temperature. The hydrostatic bulk modulus is a single crystal's, in the limit of zero pressure. The minimum conductivity is Cahill's estimate of what vibrations alone would carry in the same solid fully disordered, at high temperature, and isn't the crystal's.", "An elastically stable crystal can still have unstable vibrations.", "The remaining notes are on the crystal's structure and ground state.", "In our tests on compounds of Rh, Ir, Pd, Pt or Au with oxygen or a halogen, the gap in r²SCAN was typically 30 to 50% narrower than HSE06's, which may itself be too wide."], "values": {"bulk_modulus_GPa": 117, "shear_modulus_GPa": 56.8, "young_modulus_GPa": 147, "poisson_ratio": 0.29, "elastically_stable": true, "elastic_constants_GPa": {"C11": 186, "C12": 70.8, "C13": 72.3, "C33": 257, "C44": 47.9, "C14": 6.9}, "density_g_per_cm3": 5.78, "hydrostatic_bulk_modulus_GPa": 115, "bulk_modulus_bounds_GPa": [115, 118], "shear_modulus_bounds_GPa": [55.3, 58.3], "universal_anisotropy_index": 0.29, "bulk_over_shear_modulus": 2.05, "young_moduli_along_x_y_z_GPa": [149, 149, 216], "linear_compressibilities_along_x_y_z_per_TPa": [3.32, 3.32, 2.02], "longitudinal_sound_speed_km_per_s": 5.77, "transverse_sound_speed_km_per_s": 3.13, "mean_sound_speed_km_per_s": 3.5, "debye_temperature_K": 438, "minimum_lattice_thermal_conductivity_W_per_m_K": 1.2}, "structure": {"cell": {"a": 9.613, "c": 8.057}, "sites": [["Sr", "3e", 0.3699, 0, 0], ["Sr", "3f", 0.323, 0, 0.5], ["Sr", "6g", 0.0337, 0.7011, 0.7548], ["Rh", "2c", 0, 0, 0.33], ["Rh", "2d", "1/3", "2/3", 0.5603], ["Rh", "2d", "1/3", "2/3", 0.9007], ["Ti", "1a", 0, 0, 0], ["Ti", "2d", "1/3", "2/3", 0.2351], ["O", "3f", 0.8406, 0, 0.5], ["O", "6g", 0.0054, 0.1601, 0.1631], ["O", "6g", 0.1595, 0.5145, 0.7318], ["O", "6g", 0.1829, 0.6831, 0.0654], ["O", "6g", 0.1959, 0.6975, 0.3931]], "relaxed_in": "r²SCAN", "starting_structure": "a guess, made by putting other elements into another crystal's structure, and relaxing or resizing it with learned potentials"}, "ground_state": {"method": "r²SCAN", "program": "dft", "energy_above_hull_meV_per_atom": 0, "magnetic_order": "none"}, "run_times": {"this_property": ["r²SCAN relaxation in a fixed cell for the elastic constants, 5 runs (48 atoms, 36 k-points): from 24 s (3 steps) to 3.3 min (5 steps) on 16 vCPUs, summing to 6.4 min."]}}